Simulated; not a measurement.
{"reaction": "Zn(CH3)2 + CH3OH → Zn(CH3O)(CH3) + CH4", "what": "Protolysis in the gas: the CH3O of CH3OH takes the place of CH3 on Zn, and that leaves with its H.", "about": "One reaction of two uncharged molecules in the gas. The first is a precursor for atomic layer or chemical vapour deposition, a fragment of one or the product of its earlier exchanges, and the other a co-reactant, etchant, by-product or radical that it may meet. Such reactions run where doses overlap, and are only analogues of those on a surface. The reaction was listed by rule, so the same pair may react faster in another way, and its molecules may never have been made. Each is taken as a monomer, though some, such as BH3 and many of Al's, dimerise. Formulas show which atoms are joined, and no multiple bonds.", "method": {"program": "PySCF 2.15.1, in Gaussian basis sets with density fitting. Elements beyond Kr have scalar-relativistic core potentials, and lighter ones no relativity.", "search": "The learned potential OrbMol-v2 searched each molecule's shapes, conformers and spins. It sought the path from random guesses with the bonds half made, and by drawing the free molecules together, and followed each saddle down on both sides. Isomers of one complex are taken to interconvert freely.", "structures": "The lowest few forms of each molecule and the lowest path's saddles were relaxed in ωB97X-D3(BJ), in def2-TZVP with def2-SVP on C and H. So were that path's intermediates, and the reactants' complex and the deepest one where the potential binds them by over 34 kJ/mol, in one whole spin. That functional also gave the harmonic vibrations (by finite differences), the dipoles, the Mayer bond orders and the Hirshfeld charges, whose free atoms are spherical, spin-restricted Hartree–Fock ones.", "energies": "Single points on those structures in def2-TZVPD, with no counterpoise correction. ωB97M-V is the main method, and each molecule has the spin that is lowest in it. Open shells are unrestricted, and so is a singlet saddle, pair's complex or molecule with a partly filled d shell, where ωB97X-D3(BJ) finds that lower. Those states were tested for stability only in that functional, from which the others start. The d⁰ molecules of Cr, Ru and Os were tested too, unless a doubt says otherwise, but are taken as open shells only where all four functionals prefer that by 8 kJ/mol or more, since exact exchange favours it. Other singlet molecules are restricted and untested. r²SCAN has no exact exchange, and usually puts barriers too low. Spin–orbit coupling is left out, but for the levels of free O, OH and halogen atoms, which are from separate first-order PBE0 runs in our DFT code.", "CCSD(T)": "On restricted Hartree–Fock orbitals with a frozen core, in def2-TZVPP, plus MP2's change on going to def2-QZVPP. It isn't extrapolated to a complete basis. Transition metals' outer s and p shells, and the d shells of Ga to Br and In to I, are correlated in these valence bases with no counterpoise correction, which overbinds their saddles and complexes (by up to 26 kJ/mol, or 39%, in a few tests in MP2).", "thermal_terms": "Ideal gases at 1 bar, of rigid rotors with unscaled harmonic vibrations, each in one conformer. The entropy of modes under about 100 cm⁻¹ is damped by Grimme's formula. All the methods share these terms.", "rates": "Transition-state theory from the free reactants over each saddle, with Eckart's tunnelling. That is in series with their meeting, as hard spheres 5 Å across, and with the products' parting, by detailed balance with such a meeting (or for a single product, with its falling apart at kT/h). They're forward rates, in the limit of high pressure, with any complex in a steady state. An error of 10 kJ/mol changes one eightfold at 300 °C. The shared entropies' error can be tenfold too, and isn't in the spread."}, "known_errors": ["Against measurements on small molecules, ωB97M-V missed three of our five marks. Its reaction enthalpies are off by 7 kJ/mol on average (8%) in 27 cases with no transition metal, which passed, and by 20 (24%) in 14 with one, which missed. Its 16 rates of abstraction are off threefold on average, which passed. Its 12 other rates are off twentyfold, and their changes between like cases by 106%, which missed. The worst are its only two of transition metals: Ti(NMe2)4 with NH3 is ten million times too slow, for no known reason, and Fe(CO)4 with H2, which changes spin, 20,000 times too fast. Its 20 activation energies are off by 7 kJ/mol (42%), which missed. In that order CCSD(T), which lacks that Ti case, is off by 6%, 16%, elevenfold, eightfold and 21%. Four more cases have no calculated rate. Nearly all the rates are of silanes and germanes, and none is of Mo, W, Ru, Rh or Ir, nor of an exchange between centres, a silylation, an addition to an oxo or a transfer of O.", "In 47 random cases with a rate, most of them small, a separate search from other random starts gave one over ten times higher in 1 (2%), by 300,000 times, and over ten times lower in 2.", "DFT refines only the potential's lowest saddle for a stage, unless that fails. "], "molecules": {"Zn(CH3)2": {"spin": "singlet", "reacting_bonds": ["Zn–C 1.94 Å, order 1.01"], "charges_e": ["Zn +0.48"], "dipole_D": 0.0, "symmetry_number": 6}, "CH3OH": {"spin": "singlet", "reacting_bonds": ["H–O 0.96 Å, order 0.98"], "dipole_D": 1.78, "symmetry_number": 1}, "Zn(CH3O)(CH3)": {"spin": "singlet", "reacting_bonds": ["Zn–O 1.78 Å, order 0.89"], "charges_e": ["Zn +0.55"], "dipole_D": 1.6, "symmetry_number": 1}, "CH4": {"spin": "singlet", "reacting_bonds": ["H–C 1.10 Å, order 1.00"], "dipole_D": 0.0, "symmetry_number": 12}}, "reaction_enthalpy_at_298_K_kJ_mol": {"ωB97M-V": -57.1, "PW6B95-D3(BJ)": -60.9, "PBE0-D3(BJ)": -55.5, "r²SCAN-D4": -64.7, "CCSD(T)": -58.3, "range": "9.2 kJ/mol, 16% of their mean size", "signs": "agree"}, "of_which_zero_point_kJ_mol": -0.7, "reaction_entropy_at_298_K_J_mol_K": -7.5, "ωB97M-V_reaction_free_energy_at_1_bar_kJ_mol": {"100 °C": -53.9, "200 °C": -52.5, "300 °C": -50.9, "400 °C": -49.2}, "paths": [{"whole_spin": "singlet", "tries": 128, "path": "The lowest found. A lower one may exist.", "stages": [{"saddle_between": "the reactants' complex and the products' complex, by descents on the potential, whose saddle is like this one", "imaginary_mode_cm-1": "1363i", "enthalpy_over_the_free_reactants_at_298_K_kJ_mol": {"ωB97M-V": 67.5, "PW6B95-D3(BJ)": 67.2, "PBE0-D3(BJ)": 58.6, "r²SCAN-D4": 49.0, "CCSD(T)": 61.6, "range": "18.5 kJ/mol, 30% of their mean size", "signs": "agree"}, "of_which_zero_point_kJ_mol": -8.1, "entropy_at_298_K_J_mol_K": -132.8, "parting": ["Zn–C 2.20 Å, order 0.54", "H–O 1.23 Å, order 0.39"], "forming": ["Zn–O 2.00 Å, order 0.42", "H–C 1.42 Å, order 0.48"], "other_bonds_between_the_two": ["Zn–H 1.86 Å, order 0.12"], "charge_on_the_first_reactants_atoms_e": 0.14, "structure_Å": "Zn 0.00 0.00 0.00; C 1.97 -0.82 0.54; H 2.74 -0.81 1.33; H 1.71 -1.88 0.38; H 2.48 -0.45 -0.37; C -1.22 0.02 -1.51; H -0.88 -0.64 -2.33; H -1.33 1.04 -1.92; H -2.23 -0.32 -1.21; C 0.48 2.01 2.25; H -0.44 2.60 2.10; H 0.75 2.07 3.32; H 1.29 2.49 1.66; O 0.28 0.67 1.87; H 1.22 0.02 1.40"}]}], "rates": {"°C": [100, 200, 300, 400], "log10_rate_constant_cm3_per_molecule_and_s": {"ωB97M-V": [-22.3, -20.4, -19.1, -18.2], "PW6B95-D3(BJ)": [-22.2, -20.4, -19.1, -18.1], "PBE0-D3(BJ)": [-21.0, -19.4, -18.3, -17.5], "r²SCAN-D4": [-19.7, -18.4, -17.4, -16.7], "CCSD(T)": [-21.4, -19.8, -18.6, -17.7], "range": [2.6, 2.0, 1.7, 1.5]}, "ωB97M-V_log10_chance_per_collision": [-12.9, -11.1, -9.9, -9.0], "ωB97M-V_limited_at_300_°C_by": "a saddle", "ωB97M-V_tunnelling_factor_at_the_highest_saddle": [4.1, 2.3, 1.7, 1.5]}, "run_times": ["search over shapes, conformers and spins, with the learned potential OrbMol-v2, 4 runs (5 to 10 atoms): 9 to 23 s each on 4 vCPUs (AMD EPYC, Intel Xeon).", "ωB97X-D3(BJ) relaxations and vibrations, and single points in four functionals, in PySCF, 4 runs (5 to 10 atoms): 15 to 268 s each on 4 vCPUs (AMD EPYC, Intel Xeon).", "search for a reaction's path, with the learned potential OrbMol-v2, 2 runs (15 atoms): 323 to 496 s each on 16 vCPUs (AMD EPYC).", "ωB97X-D3(BJ) saddle search and vibrations, and single points in four functionals, in PySCF (15 atoms): 371 s on 8 vCPUs (AMD EPYC).", "CCSD(T) in a triple-zeta basis, and MP2 in that and a quadruple-zeta one, in PySCF (15 atoms): 1,815 s on 16 vCPUs (AMD EPYC).", "CCSD(T) in a triple-zeta basis, and MP2 in that and a quadruple-zeta one, in PySCF, 2 runs (9 to 10 atoms): 268 to 646 s each on 8 vCPUs (AMD EPYC, Intel Xeon).", "CCSD(T) in a triple-zeta basis, and MP2 in that and a quadruple-zeta one, in PySCF, 2 runs (5 to 6 atoms): 7 to 21 s each on 4 vCPUs (AMD EPYC)."]}